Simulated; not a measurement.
{"formula": "CaIrPN", "space_group": "P4/nmm", "property": "plasma frequency and Fermi velocity", "method": {"name": "r²SCAN", "program": "The DFT code and BoltzTraP2 26.3.1", "known_error": "In our tests on 28 metals, its plasma frequencies missed the measured ones by 13% in the median and were mostly too high, most of all in the magnets Fe and FeSn, at 1.7 and 2.6 times the measured."}, "notes": ["BoltzTraP2 interpolated the bands from 405 irreducible k-points. The sums over the Fermi surface are at 300 K, without spin–orbit coupling. The plasma frequency is Drude's, unscreened. All electrons are taken to have one mean free path λ, which isn't calculated. Correlations that make electrons heavier are left out."], "values": {"plasma_frequency_eV": 3.17, "rms_fermi_velocity_1e5_m_per_s": 6.14, "resistivity_times_mean_free_path_1e-16_ohm_m2": 30.6, "lowest_plasma_frequency_eV": 2.31, "highest_plasma_frequency_eV": 3.53, "resistivity_times_mean_free_path_along_best_axis_1e-16_ohm_m2": 24.5, "resistivity_times_mean_free_path_along_worst_axis_1e-16_ohm_m2": 61.5}, "structure": {"origin_choice": 2, "cell": {"a": 3.878, "c": 8.049}, "sites": [["Ca", "2c", 0.25, 0.25, 0.3486], ["Ir", "2a", 0.75, 0.25, 0], ["P", "2c", 0.25, 0.25, 0.8375], ["N", "2c", 0.25, 0.25, 0.6374]], "relaxed_in": "r²SCAN", "starting_structure": "a guess, made by putting other elements into another crystal's structure, and relaxing or resizing it with learned potentials"}, "ground_state": {"method": "r²SCAN", "program": "dft", "energy_above_hull_meV_per_atom": 0, "magnetic_order": "none"}, "notes_on_the_results": {"notes": ["The plasma frequency is 3.53 eV in the ab plane and 2.31 along c, with a root mean square of 3.17. On their own k-mesh, these sums have 0.15 states per eV and atom at the Fermi level.", "The resistivity times λ is 24.5 × 10⁻¹⁶ Ω m² in the ab plane and 61.5 along c, with a harmonic mean of 30.6."]}, "run_times": {"this_property": ["r²SCAN single point with band energies, 2 runs (8 atoms, 384 k-points): 14 s (bands at 168 k-points) and 16 s (bands at 72 k-points) on 4 vCPUs (AMD EPYC).", "r²SCAN single point with band energies, 3 runs (8 atoms, 384 k-points): from 8 s (bands at 320 k-points) to 9 s (bands at 405 k-points) on 16 vCPUs (AMD EPYC), summing to 26 s.", "BoltzTraP2, band interpolation and Boltzmann transport, 3 runs (8 atoms, 3 bands): from 5 s (168 irreducible k-points) to 6 s (405 irreducible k-points) on 4 vCPUs (AMD EPYC), summing to 17 s.", "Together these used 10 vCPU-minutes."]}}